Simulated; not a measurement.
{"formula": "Yb3NpO6", "space_group": "R-3", "property": "a calculation that gave no result", "of": {"calculation": "relaxation and ground state"}, "method": {"name": "r²SCAN", "program": "dft"}, "structure": {"left_out_as_possibly_compressed": true, "relaxed_in": null, "starting_structure": "a guess, made by putting other elements into another crystal's structure, and relaxing or resizing it with learned potentials"}, "notes_on_the_results": {"notes": ["It was stopped before it finished."]}, "run_times": {"relaxation_and_ground_state": ["The learned potential PET-OMat, first guess at the structure, which DFT may not use (20 atoms): 14 s on 4 vCPUs (AMD EPYC).", "r²SCAN single point, 8 runs (20 atoms): from 78 s (54 k-points, light settings) to 30 min (54 k-points, spin-polarised, light settings) on 4 vCPUs (Intel Xeon), summing to 98 min.", "r²SCAN single point, 42 runs (spin-polarised): from 3.6 min (20 atoms, 80 k-points, light settings) to 3.2 h (40 atoms, 40 k-points, light settings) on 16 vCPUs, summing to 20 h.", "r²SCAN single point, 2 runs (spin-polarised): 77 min (20 atoms, 320 k-points) and 3.6 h (40 atoms, 160 k-points) on 32 vCPUs (Intel Xeon).", "r²SCAN relaxation, with its SCF unconverged, 12 runs (spin-polarised): from 2.1 min (20 atoms, 128 k-points) to 66 min (40 atoms, 160 k-points) on 16 vCPUs (Intel Xeon), summing to 3.6 h.", "r²SCAN relaxation, 2 runs (20 atoms, 128 k-points, spin-polarised): 22 min (6 steps) and 29 min (8 steps) on 16 vCPUs (Intel Xeon).", "r²SCAN relaxation, 6 runs (spin-polarised): from 36 min (20 atoms, 275 k-points, 7 steps) to 2.9 h (40 atoms, 64 k-points, 7 steps) on 32 vCPUs, summing to 9.5 h.", "r²SCAN single point, with its SCF unconverged, 5 runs (spin-polarised): from 6.7 min (20 atoms, 320 k-points) to 2.8 h (40 atoms, 40 k-points, light settings) on 16 vCPUs, summing to 6.6 h.", "Together these used 960 vCPU-hours."]}}